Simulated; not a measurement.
{"material": "Pmc2₁ AlInN₂(010) [wurtzite (10-10)] on R-3 CaSnO₃(0001)", "family": "junctions of semiconductors and insulators", "design": {"substrate": "CaSnO3 R-3", "film": "AlInN2", "fit": 1}, "method": "One abrupt interface between two stoichiometric slabs in vacuum, at 0 K, with the film strained to the substrate. Indices are on the axes of each space group's standard setting. Each crystal was relaxed beforehand in r²SCAN+rVV10 in VASP. The learned potential PET-MAD ranked its faces and endings, and with D3 chose the arrangement, and but for magnetic metals and some other magnets set the film's thinning and inner displacements and each slab's far face, which DFT holds as they are. r²SCAN+rVV10 in our DFT code (PAW, 480 eV, dipole correction) relaxed up to 6 Å on each side of the interface, and the same atoms of each slab alone, for up to three pairs of endings. The values are those of the pair with the highest work of separation less the cost of its two cuts, which is the potential's less what the bare slabs gain in DFT. Band edges are those of the unstrained bulk crystals in HSE06, plus any spin–orbit shift from r²SCAN in VASP, lined up by the atoms' potentials in each slab's middle, and followed to the interface along any field there.", "check_against_measurements": {"summary": "The valence offsets were compared with published measurements on 103 pairs, whatever face was measured, and the conduction offsets on 40, many of them derived from measured gaps. They were 0.91 and 0.93 eV off (root mean square). Half of the valence offsets were within 0.38 eV, but 19 missed by over 1 eV, and the worst by 3.9 eV. Sorted afterwards, those with a face that is said to be made neutral by a partly filled plane, or with a warning of a field, did no better than predicting no change, and those with a gap of over 6 eV were about 1.2 eV off. The work and the dipole are unchecked. About a fifth of the library was added after this comparison: most of its magnets, ordered alloys and semimetals, every crystal of over 24 atoms, and those with Pr, Nd or a noble gas.", "properties": {"valence offset": {"bar": "missed, with a mean error in a change of 0.92 eV, against a bar of 0.35 and 1.76 for predicting no change", "least_change_taken_as_resolved": "0.95 eV"}, "conduction offset": {"bar": "missed, with a mean error in a change of 0.70 eV, against a bar of 0.35 and 1.42 for predicting no change", "least_change_taken_as_resolved": "0.95 eV"}}}, "known_limit": "Our DFT code often warns that a k-mesh, which is shifted off Γ, lacks the crystal's symmetry. For 107 bulk crystals with that warning, the HSE06 gaps were within 0.1 eV of VASP's. Its effect on the slabs is untested.", "warnings": ["Under this face, AlInN₂'s ordered cell has planes with unlike shares of In and Al, where a random alloy's are alike. So its bare levels and the values belong to this ordering and ending, and needn't be the alloy's.", "AlInN₂ is a small ordered cell, which stands for a crystal whose mixed atoms are usually disordered. Its gap and band edges may differ from a random one's by a few tenths of an eV.", "Nothing tests how far the two crystals would react in time, or whether this interface could be grown. Other faces, endings or oxygen contents can give very different values."], "substrate": {"formula": "CaSnO3", "space_group": "R-3", "lattice_lengths_A": [5.504, 5.504, 15.254], "face": "(0001)", "cells_in_the_ending": 1, "outer_planes_before_relaxing": "Ca, O₃ at 0.9 Å, Sn at 1.9 Å, Sn at 2.3 Å", "on_the_relaxed_bare_face": "each element's outermost atom lies at a depth of 0.0 Å for Ca, 0.6 Å for O and 1.6 Å for Sn", "hse06_gap_eV": 4.8, "r2scan_rvv10_gap_without_spin_orbit_coupling_eV": 3.74, "spin_orbit_coupling_included": true, "bare_ionisation_energy_eV": 5.34, "bare_electron_affinity_eV": 0.54}, "film": {"formula": "AlInN2", "space_group": "Pmc2_1", "lattice_lengths_A": [3.288, 5.762, 5.368], "face": "(010)", "cells_in_the_ending": 1, "outer_planes_before_relaxing": "InN, AlN at 1.0 Å, AlN at 2.7 Å", "on_the_relaxed_bare_face": "each element's outermost atom lies at a depth of 0.0 Å for N, 0.2 Å for In and 0.8 Å for Al", "note": "The lattice lengths are the unstrained crystal's, and the bare levels the strained film's.", "hse06_gap_eV": 2.51, "r2scan_rvv10_gap_without_spin_orbit_coupling_eV": 1.75, "spin_orbit_coupling_included": true, "bare_ionisation_energy_eV": 6.14, "bare_electron_affinity_eV": 3.63}, "fit": "3 cells of AlInN₂(010) on 2 of CaSnO₃(0001), with [001] along [1-210], in 52.5 Å² and 176 atoms; the film is strained by +2.5% and −3.4% in the plane and +0.5% along its normal", "values": {"valence_offset_eV": 2.41, "conduction_offset_eV": 0.12, "work_of_separation_J_per_m2": 1.11, "shortest_distance_across_A": 2.3, "interface_dipole_eV": 3.22, "alignment": "between types I and II, as the two conduction edges are nearly level"}, "standard_errors": {}, "definitions": {"valence_offset_eV": "The film's valence edge less the substrate's.", "conduction_offset_eV": "The film's conduction edge less the substrate's.", "work_of_separation_J_per_m2": "The energy to part the interface into two relaxed slabs, with the film still strained.", "shortest_distance_across_A": "The shortest distance between an atom of the substrate and one of the film.", "interface_dipole_eV": "How far joining raises the film's levels against the substrate's, from where a common vacuum level puts them."}, "search": ["the learned potential PET-MAD, with D3's dispersion, relaxed 32 placings, and has a work of separation of 1.07 J/m² for this one", "CaSnO₃ ends, before relaxing and in one cell of its face, in Ca, O₃ at 0.9 Å, Sn at 1.9 Å, Sn at 2.3 Å", "AlInN₂ ends, before relaxing and in one cell of its face, in InN, AlN at 1.0 Å, AlN at 2.7 Å", "AlInN₂'s indices are on its ordered cell's axes, and its (010) is the (10-10) face of its parent wurtzite"], "other_endings": [], "bonding": "shortest distance across 2.30 Å (N–Ca, the film's atom first); contacts within 1.17 times their covalent radii and 0.7 Å of both atoms' shortest: N–Ca 7.6 per nm² at 2.30–2.69 Å, In–O 5.7 per nm² at 2.35–2.42 Å, Al–Ca 1.9 per nm² at 2.75 Å, In–Ca 3.8 per nm² at 2.91–3.02 Å", "structure": {"cell_A": [[5.504, 0.0, 0.0], [0.0, 9.532, 0.0], [0.0, 0.0, 56.0]], "symbols": "Ca O O O Sn Sn O O O Ca Ca O O O Sn Sn O O O Ca Ca O O O Sn Sn O O O Ca Ca O O O Sn Sn O O O Ca Ca O O O Sn Sn O O O Ca Ca O O O Sn Sn O O O Ca Ca O O O Sn Sn O O O Ca Ca O O O Sn Sn O O O Ca In N Al N N Al N In In N Al N N Al N In In N Al N N Al N In In N Al N N Al N In In N Al N N Al N In In N Al N N Al N In In N Al N N Al N In In N Al N N Al N In In N Al N N Al N In In N Al N N Al N In In N Al N N Al N In In N Al N N Al N In", "substrate_atoms": 80, "positions_from_the_learned_potential_A": [[0.0, 9.53, 7.14], [1.07, 1.77, 7.81], [3.43, 0.04, 7.8], [3.75, 2.96, 7.81], [0.0, 3.18, 8.83], [2.75, 1.59, 9.04], [1.66, 3.0, 10.11], [4.83, 4.7, 10.12], [4.53, 1.83, 10.11], [0.0, 9.53, 11.06], [5.5, 3.18, 11.94], [3.88, 0.17, 12.88], [3.42, 3.27, 12.88], [0.96, 1.32, 12.88], [2.75, 1.59, 13.85], [0.0, 0.0, 14.23], [4.38, 1.42, 15.21], [2.09, 3.08, 15.21], [1.79, 0.26, 15.21], [5.5, 3.18, 16.14], [2.75, 1.59, 17.03], [3.88, 3.35, 17.96], [0.67, 1.68, 17.96], [0.96, 4.5, 17.96], [2.75, 4.77, 18.94], [0.0, 3.18, 19.32], [4.38, 4.6, 20.29], [4.84, 1.5, 20.29], [1.79, 3.44, 20.29], [2.75, 1.57, 21.17], [0.04, 9.53, 22.09], [1.08, 1.79, 23.0], [3.46, 0.08, 22.94], [3.71, 3.03, 23.2], [5.47, 3.12, 24.23], [2.75, 1.54, 24.29], [1.54, 2.71, 25.4], [4.78, 4.76, 25.59], [4.41, 1.78, 25.54], [2.45, 4.67, 25.6], [2.75, 4.77, 7.14], [3.82, 6.53, 7.81], [0.68, 4.81, 7.8], [1.0, 7.72, 7.81], [2.75, 7.94, 8.83], [0.0, 6.35, 9.04], [4.41, 7.77, 10.11], [2.08, 9.46, 10.12], [1.77, 6.6, 10.11], [2.75, 4.76, 11.06], [2.75, 7.94, 11.94], [1.12, 4.94, 12.88], [0.67, 8.04, 12.88], [3.71, 6.09, 12.88], [5.5, 6.36, 13.85], [2.75, 4.77, 14.23], [1.63, 6.18, 15.21], [4.84, 7.85, 15.21], [4.54, 5.03, 15.21], [2.75, 7.94, 16.14], [5.5, 6.36, 17.03], [1.12, 8.11, 17.96], [3.42, 6.45, 17.96], [3.71, 9.27, 17.96], [5.5, 9.53, 18.94], [2.75, 7.94, 19.32], [1.63, 9.36, 20.29], [2.09, 6.26, 20.29], [4.54, 8.21, 20.29], [5.5, 6.38, 21.23], [2.71, 4.77, 22.08], [3.9, 6.47, 23.14], [0.76, 4.8, 23.32], [0.97, 7.65, 22.99], [2.78, 7.94, 24.03], [0.01, 6.41, 24.46], [4.5, 7.86, 25.51], [2.21, 9.43, 25.2], [1.8, 6.68, 25.29], [0.5, 0.13, 26.31], [1.19, 4.76, 48.67], [4.66, 4.75, 48.86], [4.15, 6.34, 48.05], [2.26, 6.34, 47.79], [5.03, 6.34, 46.29], [1.41, 6.35, 46.06], [1.98, 4.76, 45.21], [4.18, 4.76, 45.16], [1.41, 4.76, 43.14], [4.72, 4.75, 43.07], [4.17, 6.34, 42.17], [2.27, 6.35, 42.01], [5.02, 6.35, 40.49], [1.41, 6.34, 40.33], [1.97, 4.75, 39.43], [4.16, 4.76, 39.36], [1.41, 4.76, 37.35], [4.72, 4.75, 37.27], [4.17, 6.34, 36.38], [2.27, 6.35, 36.21], [5.02, 6.35, 34.7], [1.41, 6.34, 34.53], [1.97, 4.75, 33.64], [4.16, 4.76, 33.57], [1.42, 4.76, 31.55], [4.73, 4.77, 31.48], [4.16, 6.36, 30.59], [2.27, 6.35, 30.43], [5.02, 6.4, 28.88], [1.43, 6.36, 28.69], [2.06, 4.75, 27.88], [4.23, 4.77, 27.89], [1.19, 7.93, 48.67], [4.66, 7.93, 48.86], [4.15, 9.52, 48.05], [2.26, 9.52, 47.79], [5.03, 9.52, 46.29], [1.41, 9.52, 46.06], [1.98, 7.93, 45.21], [4.18, 7.93, 45.16], [1.41, 7.94, 43.14], [4.72, 7.93, 43.07], [4.17, 9.52, 42.17], [2.27, 9.53, 42.01], [5.02, 9.53, 40.49], [1.41, 9.52, 40.33], [1.97, 7.93, 39.43], [4.16, 7.94, 39.36], [1.41, 7.94, 37.35], [4.72, 7.93, 37.27], [4.17, 9.52, 36.38], [2.27, 9.53, 36.21], [5.02, 9.53, 34.7], [1.41, 9.52, 34.53], [1.97, 7.93, 33.64], [4.16, 7.94, 33.57], [1.41, 7.9, 31.58], [4.73, 7.94, 31.48], [4.15, 9.52, 30.58], [2.26, 9.52, 30.56], [4.93, 9.52, 28.79], [1.41, 9.51, 28.91], [1.85, 8.0, 27.95], [3.91, 7.88, 27.76], [1.19, 1.58, 48.67], [4.66, 1.58, 48.86], [4.15, 3.17, 48.05], [2.26, 3.17, 47.79], [5.03, 3.17, 46.29], [1.41, 3.17, 46.06], [1.98, 1.58, 45.21], [4.18, 1.58, 45.16], [1.41, 1.58, 43.14], [4.72, 1.58, 43.07], [4.17, 3.17, 42.17], [2.27, 3.17, 42.01], [5.02, 3.18, 40.49], [1.41, 3.17, 40.33], [1.97, 1.58, 39.43], [4.16, 1.58, 39.36], [1.41, 1.58, 37.35], [4.72, 1.58, 37.27], [4.17, 3.17, 36.38], [2.27, 3.17, 36.21], [5.02, 3.18, 34.7], [1.41, 3.17, 34.53], [1.97, 1.58, 33.64], [4.16, 1.58, 33.57], [1.4, 1.61, 31.58], [4.73, 1.57, 31.48], [4.16, 3.17, 30.61], [2.27, 3.17, 30.44], [5.02, 3.14, 28.91], [1.42, 3.16, 28.7], [1.84, 1.51, 27.97], [3.89, 1.65, 27.87]], "relaxed_positions_A": [[0.0, 9.53, 7.14], [1.07, 1.77, 7.81], [3.43, 0.04, 7.8], [3.75, 2.96, 7.81], [0.0, 3.18, 8.83], [2.75, 1.59, 9.04], [1.66, 3.0, 10.11], [4.83, 4.7, 10.12], [4.53, 1.83, 10.11], [0.0, 9.53, 11.06], [5.5, 3.18, 11.94], [3.88, 0.17, 12.88], [3.42, 3.27, 12.88], [0.96, 1.32, 12.88], [2.75, 1.59, 13.85], [0.0, 0.0, 14.23], [4.38, 1.42, 15.21], [2.09, 3.08, 15.21], [1.79, 0.26, 15.21], [5.5, 3.18, 16.14], [2.75, 1.59, 17.03], [3.88, 3.35, 17.96], [0.67, 1.68, 17.96], [0.96, 4.5, 17.96], [2.75, 4.77, 18.94], [0.0, 3.18, 19.32], [4.38, 4.6, 20.29], [4.84, 1.5, 20.29], [1.79, 3.44, 20.29], [2.75, 1.57, 21.19], [0.05, 9.53, 22.11], [1.08, 1.8, 22.98], [3.46, 0.08, 22.93], [3.7, 3.02, 23.18], [5.46, 3.12, 24.22], [2.74, 1.54, 24.29], [1.52, 2.71, 25.39], [4.78, 4.77, 25.59], [4.39, 1.79, 25.53], [2.44, 4.65, 25.62], [2.75, 4.77, 7.14], [3.82, 6.53, 7.81], [0.68, 4.81, 7.8], [1.0, 7.72, 7.81], [2.75, 7.94, 8.83], [0.0, 6.35, 9.04], [4.41, 7.77, 10.11], [2.08, 9.46, 10.12], [1.77, 6.6, 10.11], [2.75, 4.76, 11.06], [2.75, 7.94, 11.94], [1.12, 4.94, 12.88], [0.67, 8.04, 12.88], [3.71, 6.09, 12.88], [5.5, 6.36, 13.85], [2.75, 4.77, 14.23], [1.63, 6.18, 15.21], [4.84, 7.85, 15.21], [4.54, 5.03, 15.21], [2.75, 7.94, 16.14], [5.5, 6.36, 17.03], [1.12, 8.11, 17.96], [3.42, 6.45, 17.96], [3.71, 9.27, 17.96], [5.5, 9.53, 18.94], [2.75, 7.94, 19.32], [1.63, 9.36, 20.29], [2.09, 6.26, 20.29], [4.54, 8.21, 20.29], [5.49, 6.37, 21.25], [2.7, 4.77, 22.09], [3.9, 6.47, 23.12], [0.74, 4.8, 23.3], [0.98, 7.64, 22.98], [2.78, 7.93, 24.03], [0.01, 6.41, 24.46], [4.49, 7.86, 25.49], [2.16, 9.42, 25.16], [1.8, 6.66, 25.28], [0.49, 0.17, 26.33], [1.2, 4.77, 48.69], [4.67, 4.76, 48.88], [4.16, 6.35, 48.07], [2.27, 6.35, 47.81], [5.04, 6.35, 46.31], [1.42, 6.35, 46.08], [1.99, 4.77, 45.23], [4.19, 4.76, 45.18], [1.42, 4.77, 43.16], [4.73, 4.76, 43.09], [4.18, 6.35, 42.19], [2.28, 6.36, 42.03], [5.03, 6.36, 40.51], [1.42, 6.35, 40.35], [1.98, 4.76, 39.45], [4.17, 4.77, 39.38], [1.42, 4.77, 37.37], [4.73, 4.76, 37.3], [4.18, 6.35, 36.4], [2.28, 6.36, 36.24], [5.03, 6.36, 34.72], [1.42, 6.35, 34.55], [1.98, 4.76, 33.66], [4.17, 4.77, 33.59], [1.43, 4.77, 31.56], [4.74, 4.78, 31.5], [4.17, 6.37, 30.61], [2.28, 6.36, 30.44], [5.03, 6.42, 28.9], [1.44, 6.38, 28.7], [2.07, 4.76, 27.88], [4.24, 4.78, 27.9], [1.2, 7.94, 48.69], [4.67, 7.94, 48.88], [4.16, 9.53, 48.07], [2.27, 9.53, 47.81], [5.04, 9.53, 46.31], [1.42, 9.53, 46.08], [1.99, 7.94, 45.23], [4.19, 7.94, 45.18], [1.42, 7.94, 43.16], [4.73, 7.94, 43.09], [4.18, 9.53, 42.19], [2.28, 9.54, 42.03], [5.03, 9.54, 40.51], [1.42, 9.53, 40.35], [1.98, 7.94, 39.45], [4.17, 7.95, 39.38], [1.42, 7.94, 37.37], [4.73, 7.94, 37.3], [4.18, 9.53, 36.4], [2.28, 9.54, 36.24], [5.03, 9.54, 34.72], [1.42, 9.53, 34.55], [1.98, 7.94, 33.66], [4.17, 7.95, 33.59], [1.41, 7.91, 31.6], [4.73, 7.95, 31.49], [4.16, 9.53, 30.59], [2.27, 9.53, 30.56], [4.94, 9.53, 28.79], [1.41, 9.51, 28.91], [1.85, 8.01, 27.93], [3.91, 7.89, 27.77], [1.2, 1.59, 48.69], [4.67, 1.59, 48.88], [4.16, 3.17, 48.07], [2.27, 3.18, 47.81], [5.04, 3.18, 46.31], [1.42, 3.18, 46.08], [1.99, 1.59, 45.23], [4.19, 1.59, 45.18], [1.42, 1.59, 43.16], [4.73, 1.58, 43.09], [4.18, 3.18, 42.19], [2.28, 3.18, 42.03], [5.03, 3.19, 40.51], [1.42, 3.18, 40.35], [1.98, 1.58, 39.45], [4.17, 1.59, 39.38], [1.42, 1.59, 37.37], [4.73, 1.58, 37.3], [4.18, 3.18, 36.4], [2.28, 3.18, 36.24], [5.03, 3.19, 34.72], [1.42, 3.18, 34.55], [1.98, 1.58, 33.66], [4.17, 1.59, 33.59], [1.41, 1.62, 31.6], [4.73, 1.58, 31.49], [4.17, 3.18, 30.63], [2.28, 3.18, 30.45], [5.03, 3.15, 28.93], [1.43, 3.17, 28.72], [1.84, 1.52, 27.97], [3.89, 1.67, 27.9]], "largest_force_eV_per_A": 0.018}, "run_times": ["structure search with the learned potential PET-MAD and D3 (176 atoms): 281 s on 16 vCPUs (AMD EPYC).", "r²SCAN+rVV10 potentials and edges of a bulk crystal in our DFT code, 2 runs (8 to 10 atoms): 5 to 6 s each on 16 vCPUs (AMD EPYC).", "HSE06 band edges of a bulk crystal in our DFT code, 2 runs (8 to 10 atoms): 9 to 25 s each on 16 vCPUs (AMD EPYC, Intel Xeon).", "r²SCAN+rVV10 relaxation of a slab in our DFT code, 3 runs (80 to 176 atoms): 74 to 644 s each on 16 vCPUs (AMD EPYC, Intel Xeon).", "r²SCAN+rVV10 single point of a slab in our DFT code, 3 runs (80 to 176 atoms): 22 to 175 s each on 16 vCPUs (AMD EPYC)."]}